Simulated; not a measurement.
{"subject": "Segregation of Zr to the Σ11 (113)[1-10] symmetric tilt boundary of Mo (bcc)", "series": ["Guests at the Σ11 (113)[1-10] symmetric tilt boundary of Mo (bcc), in which the guest changes", "Zr at the grain boundaries of Mo (bcc), in which the boundary changes", "Zr at the Σ11 (113)[1-10] symmetric tilt boundary of bcc metals, in which the host changes"], "method": "Plane-wave PAW r²SCAN, at a cutoff of 450 eV, with no spin–orbit coupling, zero-point energy or entropy. The periodic cell has 168 sites and one guest for every 0.99 nm² of the boundary, 10.0 Å from its images. Its size is fixed, and its second boundary, whose atoms are held, is 13.6 Å away. The learned potential PET-MAD proposed forms at the boundary from 31 starts. r²SCAN relaxed 7 of those forms, mostly the likeliest to be lowest. The perfect crystal, in a cell of 128 sites, was searched likewise. The starts had the guest both on sites and in holes, and an atom that it replaces goes to the perfect crystal. A guest beside a vacancy wasn't tried, and a large one may lie lower there. Relaxations ran to 0.015 eV/Å, looser than the program's default, on 4 k-points with a Gaussian smearing of 0.25 eV. Each energy is a single point on 22 k-points, at a smearing of 0.15 eV, with a search for lower electronic states, extrapolated to no smearing. In those the program solves a few k-points and interpolates to the rest, which isn't its default, and the search's trials take a coarser mesh. The other cells' meshes are about as dense. The other methods are such single points on r²SCAN's lowest structures, scaled to their own volume of Mo: PBEsol (300 eV, lengths × 0.9932) and RPBE (300 eV, lengths × 1.008). Neighbours are an element's atoms up to 1.25 times as far as its nearest. A segregation energy is a form's energy less that of the guest's lowest form in the perfect crystal, so a negative one means that the boundary binds it. Whether the guest would dissolve or precipitate isn't tested.", "known_errors": "In our tests on 14 cases in metals, twice the area moved the lowest segregation energy by 0.04 eV on average (6% of the mean size, and at most 0.20 eV), and the change in the work of separation by 0.05 eV on average (5% of the mean size, and at most 0.39 eV). Harder searches on other potentials found a form over 0.05 eV lower, in the bulk or at the boundary, in none of 40 random cases, and on the faces in 1 of 40.", "lab_check": "This sort missed its lab check, of segregation energies in metals. Differences between guests' enthalpies in one metal were off by 0.43 eV, or 139% of their measured size. The median of three of our higher-energy boundaries stood for a polycrystal. Ours is the lowest site's energy at 0 K, while a measurement is made hot, and averages over many sites.", "clean_boundary": {"method": "r²SCAN", "crystal": "bcc", "sigma": 11, "disorientation_deg": 50.48, "energy_J_m2": 2.032, "excess_volume_A": 0.28, "work_of_separation_J_m2": 4.6, "roomiest_hole_radius_A": 2.22, "roomiest_hole_radius_in_the_bulk_A": 1.76, "repeat_in_coincidence_cells": 1, "found_by": "A search of 5,109 trials on interatomic potentials, ranked by the learned PET-MAD, varied the grains' slide, the boundary's number of atoms and its repeat, at the crystal's composition. r²SCAN relaxed the lowest candidates, and this is the lowest of those that ended soundly, or the simplest that ties with it."}, "in_the_perfect_crystal": [{"form": "in place of Mo", "r²SCAN": {"site_without_the_guest": {"neighbours": "14 Mo at a mean 2.91 Å", "Voronoi_volume_A3": 15.6}, "guest_to_neighbours_A": {"Mo": [2.78, 2.78, 2.78, 2.78, 2.78, 2.78, 2.78, 2.78, 3.17, 3.17, 3.17, 3.17, 3.17, 3.17]}, "guest_Voronoi_volume_A3": 16.4, "largest_move_of_the_host_A": 0.05, "guest_Bader_charge_e": 1.2, "guest_Hirshfeld_moment_muB": 0.0}, "PBEsol": {"guest_Hirshfeld_moment_muB": 0.0}, "RPBE": {"guest_Hirshfeld_moment_muB": 0.0}}], "at_the_boundary": [{"form": "in place of Mo, 0.4 Å from the plane (the roomiest site)", "such_places_per_nm2": 3.04, "r²SCAN": {"site_without_the_guest": {"neighbours": "10 Mo at a mean 3.01 Å", "Voronoi_volume_A3": 19.8}, "guest_to_neighbours_A": {"Mo": [2.77, 3.04, 3.04, 3.06, 3.13, 3.14, 3.14, 3.18, 3.19, 3.2, 3.2, 3.29, 3.29, 3.3, 3.31]}, "guest_Voronoi_volume_A3": 20.7, "largest_move_of_the_host_A": 0.13, "guest_Bader_charge_e": 1.46, "guest_Hirshfeld_moment_muB": 0.0, "segregation_energy_eV": -1.62}, "PBEsol": {"guest_Hirshfeld_moment_muB": 0.0}, "RPBE": {"guest_Hirshfeld_moment_muB": 0.0}}, {"form": "in place of Mo, 2.7 Å from the plane", "such_places_per_nm2": 3.04, "r²SCAN": {"site_without_the_guest": {"neighbours": "14 Mo at a mean 2.96 Å", "Voronoi_volume_A3": 16.7}, "guest_to_neighbours_A": {"Mo": [2.77, 2.79, 2.79, 2.8, 2.88, 2.88, 2.99, 3.01, 3.01, 3.19, 3.24, 3.24, 3.34, 3.35]}, "guest_Voronoi_volume_A3": 18.0, "largest_move_of_the_host_A": 0.19, "guest_Bader_charge_e": 1.27, "guest_Hirshfeld_moment_muB": 0.0, "segregation_energy_eV": -0.39}}, {"form": "in place of Mo, 3.1 Å from the plane", "such_places_per_nm2": 3.04, "r²SCAN": {"site_without_the_guest": {"neighbours": "14 Mo at a mean 2.93 Å", "Voronoi_volume_A3": 16.0}, "guest_to_neighbours_A": {"Mo": [2.77, 2.79, 2.79, 2.79, 2.87, 2.87, 3.0, 3.02, 3.02, 3.17, 3.24, 3.25, 3.32, 3.37]}, "guest_Voronoi_volume_A3": 17.9, "largest_move_of_the_host_A": 0.63, "guest_Bader_charge_e": 1.26, "guest_Hirshfeld_moment_muB": 0.0, "segregation_energy_eV": -0.36}}, {"form": "on a site of Mo, whose atom it has pushed into a hole, 0.4 Å from the plane", "such_places_per_nm2": 3.04, "r²SCAN": {"site_without_the_guest": {"neighbours": "10 Mo at a mean 3.01 Å", "Voronoi_volume_A3": 19.8}, "guest_to_neighbours_A": {"Mo": [2.74, 3.05, 3.06, 3.08, 3.11, 3.17, 3.19, 3.2, 3.22, 3.23, 3.23, 3.25, 3.28, 3.3, 3.33, 3.34]}, "guest_Voronoi_volume_A3": 20.6, "largest_move_of_the_host_but_for_the_pushed_atom_A": 1.25, "guest_Bader_charge_e": 1.48, "guest_Hirshfeld_moment_muB": 0.0, "segregation_energy_eV": -0.33}}, {"form": "in place of Mo, 1.3 Å from the plane", "such_places_per_nm2": 3.04, "r²SCAN": {"site_without_the_guest": {"neighbours": "11 Mo at a mean 2.89 Å", "Voronoi_volume_A3": 17.1}, "guest_to_neighbours_A": {"Mo": [2.74, 2.83, 2.83, 2.86, 2.86, 2.94, 2.94, 3.01, 3.31, 3.31, 3.31, 3.31, 3.31]}, "guest_Voronoi_volume_A3": 18.8, "largest_move_of_the_host_A": 0.19, "guest_Bader_charge_e": 1.19, "guest_Hirshfeld_moment_muB": 0.0, "segregation_energy_eV": -0.31}}, {"form": "in place of Mo, 0.2 Å from the plane", "such_places_per_nm2": 3.04, "r²SCAN": {"site_without_the_guest": {"neighbours": "14 Mo at a mean 2.97 Å", "Voronoi_volume_A3": 16.7}, "guest_to_neighbours_A": {"Mo": [2.83, 2.83, 2.83, 2.84, 2.84, 2.89, 2.89, 2.92, 3.21, 3.24, 3.26, 3.26, 3.28, 3.28]}, "guest_Voronoi_volume_A3": 18.0, "largest_move_of_the_host_A": 0.25, "guest_Bader_charge_e": 1.19, "guest_Hirshfeld_moment_muB": 0.0, "segregation_energy_eV": -0.28}}, {"form": "in place of Mo, 0.2 Å from the plane (the tightest site)", "such_places_per_nm2": 3.04, "r²SCAN": {"site_without_the_guest": {"neighbours": "11 Mo at a mean 2.77 Å", "Voronoi_volume_A3": 15.1}, "guest_to_neighbours_A": {"Mo": [2.52, 2.56, 2.78, 2.79, 2.79, 2.79, 2.99, 3.0, 3.0, 3.08, 3.09]}, "guest_Voronoi_volume_A3": 16.7, "largest_move_of_the_host_A": 0.17, "guest_Bader_charge_e": 0.94, "guest_Hirshfeld_moment_muB": 0.0, "segregation_energy_eV": 0.58}}], "lowest_form": {"segregation_energy_eV": {"r²SCAN": -1.62, "PBEsol": -1.49, "RPBE": -1.47}, "agreement": "The methods agree on the sign. In r²SCAN, PBEsol and RPBE the boundary binds the guest. They span 0.15 eV, or 9% of the largest."}, "cohesion": {"method": "The cell is parted at the weakest cut that was found for the clean boundary (others may be as weak) by 13 Å of vacuum, with a dipole correction, and relaxed. The change in the work of separation is the guest's energy on the faces less that in its lowest form at the boundary (Rice and Wang's measure), so a positive one strengthens it and a negative one embrittles it. This is ideal brittle parting, with no plasticity, and it matters only as far as the guest gathers there. r²SCAN relaxed 3 of the potential's forms on the faces. Some places that would also draw an added Mo atom out of the perfect crystal aren't counted for an added guest.", "lab_check": "This sort passed its lab check, of the sign of a guest's effect on cohesion in metals. Most of those measurements are loose, and the size of the change is unchecked.", "with_the_guest_in_its_lowest_form_on_or_just_under_either_face": {"form": "in place of Mo, 0.5 Å beneath the outermost plane of a face, though open to the vacuum", "r²SCAN": {"site_without_the_guest": {"neighbours": "8 Mo at a mean 2.83 Å"}, "guest_off_that_site_A": 0.4, "guest_to_neighbours_A": {"Mo": [2.85, 2.86, 2.89, 2.9, 2.93, 3.13, 3.13, 3.2, 3.2, 3.39]}, "largest_move_of_the_host_A": 0.1, "guest_Bader_charge_e": 1.11, "guest_Hirshfeld_moment_muB": 0.11, "change_in_work_function_eV": -0.01, "segregation_energy_eV": -1.05}, "PBEsol": {"guest_Hirshfeld_moment_muB": 0.0}, "RPBE": {"guest_Hirshfeld_moment_muB": 0.0}, "change_in_work_of_separation_eV_per_guest": {"r²SCAN": 0.56, "PBEsol": 0.46, "RPBE": 0.55}, "at_this_coverage": {"r²SCAN": {"J_m2": 0.09, "percent_of_the_clean_work": 2.0}}, "agreement": "The methods agree on the sign. In r²SCAN, PBEsol and RPBE it raises the work of separation of the boundary. They span 0.10 eV, or 18% of the largest."}, "with_the_guest_left_where_that_cut_finds_it": "the same form"}, "structure": {"about": "The lowest form at the boundary, relaxed in r²SCAN, in Å, from the guest outwards. The boundary is normal to z.", "cell": [[6.684, 7.389, 0.0], [-6.684, 7.389, 0.0], [0.0, 0.0, 27.151]], "atoms": "Zr 0.00 0.00 0.00; Mo 0.00 -2.77 -0.02; Mo -2.25 2.05 -0.03; Mo 2.25 2.05 -0.03; Mo 0.00 2.78 1.28; Mo 0.00 2.84 -1.32; Mo -2.24 0.66 2.10; Mo 2.25 0.66 2.10; Mo 0.00 -1.25 -2.92; Mo 0.00 -1.32 2.90; Mo -2.25 0.72 -2.16; Mo 2.25 0.72 -2.16; Mo -2.23 -1.90 -1.48; Mo 2.24 -1.90 -1.48; Mo -2.22 -1.96 1.47; Mo 2.22 -1.96 1.47; Mo 0.00 1.36 3.46; Mo 0.00 1.43 -3.50; Mo -4.41 0.00 0.20; Mo 4.41 0.01 0.20; Mo 0.00 -3.89 -2.60; Mo 0.00 -3.97 2.57; Mo -2.23 3.45 2.57; Mo 2.23 3.45 2.57; Mo -2.22 3.52 -2.61; Mo 2.22 3.52 -2.60; Mo -2.23 -0.64 4.38; Mo 2.23 -0.64 4.38; Mo -2.23 -0.57 -4.42; Mo 2.23 -0.57 -4.42; Mo 2.24 4.79 0.00; Mo -2.24 4.79 0.00; Mo -2.22 -4.62 -1.33; Mo 2.23 -4.62 -1.33; Mo -2.22 -4.65 1.27; Mo 2.22 -4.65 1.27; Mo 0.00 -5.44 -0.04; Mo -4.46 -1.22 -2.90; Mo 4.46 -1.22 -2.90; Mo -4.46 -1.31 2.89; Mo 4.46 -1.31 2.89; Mo -2.24 -3.20 -3.99; Mo 2.24 -3.20 -3.98; Mo -2.23 -3.28 3.96; Mo 2.24 -3.28 3.96; Mo 0.00 5.46 1.46; Mo 0.00 4.11 3.97; Mo 0.00 5.54 -1.46; Mo -2.22 2.06 4.89; Mo 2.22 2.06 4.89; Mo 0.00 4.20 -3.99; Mo -4.44 1.36 3.46; Mo 4.45 1.36 3.46; Mo 0.00 0.02 5.81; Mo -2.22 2.15 -4.93; Mo 2.22 2.15 -4.93; Mo 0.00 0.11 -5.85; Mo -4.45 1.44 -3.53; Mo 4.45 1.44 -3.53; Mo 0.00 -2.56 -5.39; Mo 0.00 -2.64 5.35; Mo 0.00 2.72 6.29; Mo 0.00 2.80 -6.33; Mo 0.00 -6.67 -2.20; Mo 0.00 -6.74 2.11; Mo 0.00 -5.23 -4.94; Mo 0.00 -5.32 4.89; Mo -4.45 0.02 5.81; Mo 4.45 0.02 5.81; Mo -4.45 0.11 -5.85; Mo 4.45 0.11 -5.85; Mo -2.23 -1.98 6.78; Mo 2.23 -1.98 6.78; Mo 2.23 -1.90 -6.81; Mo -2.23 -1.90 -6.81; Mo -2.23 4.75 5.36; Mo 2.23 4.75 5.36; Mo -2.23 4.83 -5.39; Mo 2.23 4.83 -5.39; Mo -2.23 0.70 7.25; Mo 2.23 0.70 7.25; Mo -2.23 0.79 -7.29; Mo 2.23 0.79 -7.29; Mo 0.00 6.75 4.38; Mo -2.23 -4.58 -6.33; Mo 2.23 -4.58 -6.33; Mo 0.00 6.83 -4.42; Mo -2.23 -4.67 6.29; Mo 2.23 -4.67 6.29; Mo 0.00 -1.32 8.19; Mo 0.00 -1.23 -8.23; Mo 0.00 5.41 6.78; Mo 0.00 -3.90 -7.78; Mo 0.00 -3.99 7.75; Mo -2.23 3.40 7.74; Mo 2.23 3.40 7.74; Mo 0.00 5.49 -6.81; Mo 0.00 1.35 8.66; Mo 2.23 3.49 -7.78; Mo -2.23 3.49 -7.78; Mo 0.00 1.45 -8.71; Mo 4.45 -1.32 8.20; Mo -4.46 -1.32 8.20; Mo 4.45 -1.23 -8.23; Mo -4.46 -1.23 -8.23; Mo -4.46 1.35 8.65; Mo 4.46 1.35 8.65; Mo 0.00 -6.60 -7.30; Mo 0.00 -6.69 7.26; Mo 4.45 1.45 -8.70; Mo -4.46 1.45 -8.70; Mo 2.23 -0.70 9.61; Mo -2.23 -0.70 9.61; Mo 2.23 -0.59 -9.63; Mo -2.23 -0.59 -9.63; Mo 2.23 -3.32 9.16; Mo -2.23 -3.32 9.16; Mo 2.23 -3.23 -9.21; Mo -2.23 -3.23 -9.21; Mo 0.00 4.07 9.16; Mo 0.00 4.16 -9.20; Mo 2.23 2.06 10.06; Mo -2.23 2.06 10.06; Mo 2.23 2.15 -10.12; Mo -2.23 2.15 -10.12; Mo 0.00 -0.02 10.99; Mo 0.00 -2.56 -10.69; Mo 0.00 0.08 -11.02; Mo 0.00 -2.66 10.70; Mo 0.00 -5.33 10.06; Mo 0.00 -5.23 -10.12; Mo 0.00 6.69 9.61; Mo 0.00 2.79 11.40; Mo 0.00 6.80 -9.63; Mo 0.00 2.88 -11.49; Mo 4.46 -0.02 10.99; Mo -4.46 -0.02 10.99; Mo 4.45 0.08 -11.03; Mo -4.46 0.08 -11.02; Mo 2.23 4.73 10.70; Mo -2.23 4.73 10.70; Mo 2.23 4.82 -10.69; Mo -2.23 4.83 -10.69; Mo 2.23 -1.92 -12.11; Mo -2.23 -1.92 -12.11; Mo 2.23 0.72 12.26; Mo -2.23 0.72 12.26; Mo 2.23 -2.01 12.12; Mo -2.23 -2.01 12.12; Mo 2.23 -4.60 11.40; Mo -2.23 -4.60 11.40; Mo 2.23 0.79 -12.31; Mo -2.23 0.79 -12.31; Mo 2.23 -4.51 -11.49; Mo -2.23 -4.51 -11.49; Mo 0.00 5.37 12.12; Mo 0.00 5.47 -12.11; Mo 0.00 1.53 13.53; Mo 0.00 -1.25 -13.57; Mo 0.00 -3.89 -13.36; Mo 0.00 -6.67 12.26; Mo 0.00 -6.60 -12.31; Mo 2.23 3.50 -13.36; Mo -2.23 3.50 -13.36; Mo 4.45 1.53 13.53; Mo -4.46 1.53 13.53; Mo 4.45 -1.25 -13.57; Mo -4.46 -1.25 -13.57"}, "run_times": ["relaxations with the learned potential PET-MAD, which propose the guest's sites, 3 runs (128 to 168 atoms): 69 to 227 s each on 16 vCPUs (AMD EPYC, Intel Xeon).", "r²SCAN relaxation, 4 runs (128 to 129 atoms): 177 to 1,469 s each on 8 vCPUs (AMD EPYC, Intel Xeon).", "r²SCAN single point, with a search for lower electronic states, in the DFT code, 10 runs (128 to 169 atoms): 340 to 1,983 s each on 16 vCPUs (AMD EPYC, Intel Xeon).", "PBEsol stresses of the perfect crystal, for its lattice, in the DFT code (1 atoms): 5 s on 16 vCPUs (AMD EPYC).", "PBEsol single point, with a search for lower electronic states, in the DFT code, 3 runs (128 to 168 atoms): 144 to 694 s each on 16 vCPUs (AMD EPYC, Intel Xeon 6975P-C).", "RPBE stresses of the perfect crystal, for its lattice, in the DFT code (1 atoms): 4 s on 16 vCPUs (AMD EPYC).", "RPBE single point, with a search for lower electronic states, in the DFT code, 3 runs (128 to 168 atoms): 100 to 1,323 s each on 16 vCPUs (AMD EPYC, Intel Xeon).", "r²SCAN relaxation, 14 runs (168 to 169 atoms): 331 to 1,916 s each on 16 vCPUs (AMD EPYC, AMD EPYC 9755, Intel Xeon).", "PBEsol single point, with a search for lower electronic states, in the DFT code, 2 runs (168 atoms): 22 to 42 s each on one H200.", "RPBE single point, with a search for lower electronic states, in the DFT code, 2 runs (168 atoms): 23 to 32 s each on one H200.", "r²SCAN relaxation (168 atoms): 22 s on one H200.", "r²SCAN relaxation (168 atoms): 27 s on one H100.", "r²SCAN single point, with a search for lower electronic states, in the DFT code (168 atoms): 97 s on one H200.", "r²SCAN single point, with a search for lower electronic states, in the DFT code, 2 runs (168 atoms): 117 to 181 s each on one H100.", "PBEsol single point, with a search for lower electronic states, in the DFT code (168 atoms): 33 s on one H100.", "RPBE single point, with a search for lower electronic states, in the DFT code (168 atoms): 38 s on one H100."]}